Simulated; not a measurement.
{"material": "F-43m TaRuSb(110) on C222₁ BaNb₂O₆(010)", "family": "junctions of semiconductors and insulators", "design": {"substrate": "BaNb2O6", "film": "TaRuSb", "fit": 1}, "method": "One abrupt interface between two stoichiometric slabs in vacuum, at 0 K, with the film strained to the substrate. Indices are on the axes of each space group's standard setting. Each crystal was relaxed beforehand in r²SCAN+rVV10 in VASP. The learned potential PET-MAD ranked its faces and endings, and with D3 chose the arrangement, and but for magnetic metals and some other magnets set the film's thinning and inner displacements and each slab's far face, which DFT holds as they are. r²SCAN+rVV10 in our DFT code (PAW, 480 eV, dipole correction) relaxed up to 6 Å on each side of the interface, and the same atoms of each slab alone, for up to three pairs of endings. The values are those of the pair with the highest work of separation less the cost of its two cuts, which is the potential's less what the bare slabs gain in DFT. Band edges are those of the unstrained bulk crystals in HSE06, plus any spin–orbit shift from r²SCAN in VASP, lined up by the atoms' potentials in each slab's middle, and followed to the interface along any field there.", "check_against_measurements": {"summary": "The valence offsets were compared with published measurements on 103 pairs, whatever face was measured, and the conduction offsets on 40, many of them derived from measured gaps. They were 0.91 and 0.93 eV off (root mean square). Half of the valence offsets were within 0.38 eV, but 19 missed by over 1 eV, and the worst by 3.9 eV. Sorted afterwards, those with a face that is said to be made neutral by a partly filled plane, or with a warning of a field, did no better than predicting no change, and those with a gap of over 6 eV were about 1.2 eV off. The work and the dipole are unchecked. About a fifth of the library was added after this comparison: most of its magnets, ordered alloys and semimetals, every crystal of over 24 atoms, and those with Pr, Nd or a noble gas.", "properties": {"valence offset": {"bar": "missed, with a mean error in a change of 0.92 eV, against a bar of 0.35 and 1.76 for predicting no change", "least_change_taken_as_resolved": "0.95 eV"}, "conduction offset": {"bar": "missed, with a mean error in a change of 0.70 eV, against a bar of 0.35 and 1.42 for predicting no change", "least_change_taken_as_resolved": "0.95 eV"}}}, "known_limit": "Our DFT code often warns that a k-mesh, which is shifted off Γ, lacks the crystal's symmetry. For 107 bulk crystals with that warning, the HSE06 gaps were within 0.1 eV of VASP's. Its effect on the slabs is untested.", "warnings": ["Only those faces of BaNb₂O₆ that have small cells were tried, so it may have one of lower energy.", "Nothing tests how far the two crystals would react in time, or whether this interface could be grown. Other faces, endings or oxygen contents can give very different values."], "caution": "Some of these results are doubtful; see the notes after them.", "substrate": {"formula": "BaNb2O6", "space_group": "C222_1", "lattice_lengths_A": [7.748, 12.237, 10.291], "face": "(010)", "cells_in_the_ending": 1, "outer_planes_before_relaxing": "O₂, BaO₂ at 0.9 Å, BaNb₄O₂ at 1.6 Å, O₂ at 2.0 Å (the cut goes through a plane of O₄, and leaves it partly filled, with O₂)", "on_the_relaxed_bare_face": "each element's outermost atom lies at a depth of 0.0 Å for O, 1.1 Å for Ba and 1.4 Å for Nb", "hse06_gap_eV": 4.34, "r2scan_rvv10_gap_without_spin_orbit_coupling_eV": 3.36, "spin_orbit_coupling_included": true, "bare_ionisation_energy_eV": 7.89, "bare_electron_affinity_eV": 3.55}, "film": {"formula": "TaRuSb", "space_group": "F-43m", "lattice_lengths_A": [6.141, 6.141, 6.141], "face": "(110)", "cells_in_the_ending": 1, "outer_planes_before_relaxing": "TaRuSb, TaRuSb at 2.2 Å", "on_the_relaxed_bare_face": "each element's outermost atom lies at a depth of 0.0 Å for Sb, 0.4 Å for Ru and 0.4 Å for Ta", "note": "The lattice lengths are the unstrained crystal's, and the bare levels the strained film's.", "hse06_gap_eV": 1.25, "r2scan_rvv10_gap_without_spin_orbit_coupling_eV": 0.86, "spin_orbit_coupling_included": true, "bare_ionisation_energy_eV": 4.77, "bare_electron_affinity_eV": 3.52}, "fit": "3 cells of TaRuSb(110) on 1 of BaNb₂O₆(010), with [1-1-2] along [100], in 79.7 Å² and 207 atoms; the film is strained by +3.0% and −3.2% in the plane and +0.3% along its normal", "values": {"valence_offset_eV": 3.42, "conduction_offset_eV": 0.33, "work_of_separation_J_per_m2": 1.45, "shortest_distance_across_A": 1.88, "interface_dipole_eV": 0.3, "alignment": "staggered (type II), with the lower conduction edge in BaNb₂O₆ and the higher valence edge in TaRuSb"}, "standard_errors": {}, "definitions": {"valence_offset_eV": "The film's valence edge less the substrate's.", "conduction_offset_eV": "The film's conduction edge less the substrate's.", "work_of_separation_J_per_m2": "The energy to part the interface into two relaxed slabs, with the film still strained.", "shortest_distance_across_A": "The shortest distance between an atom of the substrate and one of the film.", "interface_dipole_eV": "How far joining raises the film's levels against the substrate's, from where a common vacuum level puts them."}, "search": ["the learned potential PET-MAD, with D3's dispersion, relaxed 32 placings, and has a work of separation of 1.69 J/m² for this one", "BaNb₂O₆ ends, before relaxing and in one cell of its face, in O₂, BaO₂ at 0.9 Å, BaNb₄O₂ at 1.6 Å, O₂ at 2.0 Å (the cut goes through a plane of O₄, and leaves it partly filled, with O₂)", "TaRuSb ends, before relaxing and in one cell of its face, in TaRuSb, TaRuSb at 2.2 Å"], "other_endings": [], "bonding": "shortest distance across 1.88 Å (Ta–O, the film's atom first); contacts within 1.17 times their covalent radii and 0.7 Å of both atoms' shortest: Ta–O 3.8 per nm² at 1.88–2.05 Å, Sb–Nb 1.3 per nm² at 3.04 Å, Ru–Nb 1.3 per nm² at 3.44 Å, Sb–Ba 1.3 per nm² at 3.46 Å, Ru–Ba 2.5 per nm² at 3.64–3.88 Å", "structure": {"cell_A": [[7.748, 0.0, 0.0], [0.0, 10.291, 0.0], [0.0, 0.0, 56.0]], "symbols": "O O Ba O O O O Ba Nb Nb Nb Nb O O O O O O O O O O O O Nb Nb Nb Nb Ba O O O O Ba O O O O Ba O O O O Ba Nb Nb Nb Nb O O O O O O O O O O O O Nb Nb Nb Nb Ba O O O O Ba O O O O Ba O O O O Ba Nb Nb Nb Nb O O O O O O O O O O O O Nb Nb Nb Nb Ba O O O O Ba O O Ta Ru Sb Ta Ru Sb Ta Ru Sb Ta Ru Sb Ta Ru Sb Ta Ru Sb Ta Ru Sb Ta Ru Sb Ta Ru Sb Ta Ru Sb Ta Ru Sb Ta Ru Sb Ta Ru Sb Ta Ru Sb Ta Ru Sb Ta Ru Sb Ta Ru Sb Ta Ru Sb Ta Ru Sb Ta Ru Sb Ta Ru Sb Ta Ru Sb Ta Ru Sb Ta Ru Sb Ta Ru Sb Ta Ru Sb Ta Ru Sb Ta Ru Sb Ta Ru Sb Ta Ru Sb Ta Ru Sb Ta Ru Sb Ta Ru Sb", "substrate_atoms": 108, "positions_from_the_learned_potential_A": [[2.14, 5.66, 7.09], [5.61, 9.77, 7.08], [3.87, 7.71, 8.26], [1.72, 2.68, 8.25], [6.03, 2.46, 8.25], [7.62, 4.85, 8.49], [0.12, 0.29, 8.49], [0.0, 7.72, 8.95], [1.81, 0.95, 9.0], [5.94, 4.18, 9.0], [2.05, 4.62, 8.51], [5.69, 0.52, 8.5], [3.74, 0.78, 8.61], [4.0, 4.36, 8.63], [2.17, 9.2, 9.65], [5.58, 6.23, 9.65], [2.16, 6.31, 9.64], [5.58, 9.12, 9.64], [1.72, 1.23, 10.82], [6.03, 3.91, 10.82], [1.78, 4.02, 10.77], [5.97, 1.12, 10.76], [7.74, 6.29, 11.34], [0.01, 9.15, 11.35], [1.89, 9.38, 11.57], [5.86, 6.06, 11.57], [2.04, 5.71, 11.52], [5.71, 9.73, 11.52], [3.88, 2.57, 11.91], [3.86, 9.98, 11.82], [3.89, 5.45, 11.82], [2.24, 7.7, 12.31], [5.51, 7.74, 12.31], [0.0, 2.57, 12.4], [6.25, 5.15, 13.29], [1.5, 0.0, 13.29], [1.46, 5.15, 13.29], [6.29, 0.0, 13.29], [0.0, 7.72, 14.17], [5.52, 2.58, 14.26], [2.23, 2.57, 14.26], [3.88, 4.8, 14.75], [3.87, 0.35, 14.75], [3.87, 7.72, 14.86], [5.66, 0.75, 14.98], [2.09, 4.4, 14.98], [5.94, 4.35, 15.04], [1.81, 0.79, 15.04], [0.01, 1.2, 15.24], [7.74, 3.95, 15.24], [6.06, 9.17, 15.75], [1.69, 6.26, 15.75], [6.06, 6.26, 15.77], [1.68, 9.17, 15.77], [5.56, 1.12, 16.92], [2.19, 4.03, 16.92], [5.56, 4.03, 16.95], [2.19, 1.12, 16.95], [3.87, 6.34, 17.45], [3.88, 9.09, 17.45], [5.69, 9.5, 17.66], [2.06, 5.94, 17.66], [5.96, 5.89, 17.71], [1.79, 9.54, 17.71], [0.0, 2.57, 17.84], [7.74, 9.94, 17.95], [0.0, 5.49, 17.95], [6.1, 7.72, 18.44], [1.65, 7.72, 18.44], [3.87, 2.57, 18.52], [2.37, 5.15, 19.41], [5.38, 0.0, 19.41], [5.33, 5.15, 19.41], [2.42, 0.0, 19.41], [3.88, 7.76, 20.21], [1.62, 2.59, 20.47], [6.13, 2.6, 20.37], [0.0, 4.87, 20.88], [0.04, 0.32, 20.87], [7.73, 7.71, 20.84], [1.82, 0.8, 21.07], [5.97, 4.4, 21.07], [2.08, 4.45, 21.16], [5.72, 0.79, 21.11], [3.89, 1.16, 21.33], [3.87, 3.99, 21.38], [2.17, 9.06, 21.97], [5.48, 6.31, 21.87], [2.14, 6.29, 21.97], [5.67, 9.23, 21.91], [1.75, 1.06, 23.06], [6.09, 4.13, 23.07], [1.64, 4.05, 23.08], [6.1, 1.21, 22.97], [7.69, 6.37, 23.63], [0.07, 9.42, 23.92], [2.1, 9.49, 23.78], [5.55, 5.96, 23.74], [1.7, 5.88, 23.87], [5.93, 9.62, 23.83], [3.92, 2.58, 23.75], [3.87, 10.0, 24.05], [3.79, 5.48, 24.08], [2.3, 7.71, 24.85], [5.47, 7.83, 24.2], [0.04, 2.46, 24.48], [1.11, 4.86, 25.51], [5.94, 0.54, 25.46], [2.87, 8.09, 48.62], [0.31, 7.2, 48.61], [5.39, 6.5, 48.92], [6.74, 8.07, 46.63], [4.12, 7.24, 46.57], [4.19, 9.85, 46.51], [2.86, 8.08, 44.37], [0.28, 7.22, 44.38], [5.46, 6.42, 44.41], [6.73, 8.08, 42.23], [4.15, 7.22, 42.22], [4.17, 9.85, 42.22], [2.86, 8.08, 40.05], [0.28, 7.22, 40.05], [5.46, 6.42, 40.04], [6.73, 8.08, 37.87], [4.15, 7.22, 37.87], [4.17, 9.85, 37.87], [2.86, 8.08, 35.69], [0.28, 7.22, 35.69], [5.46, 6.42, 35.69], [6.73, 8.08, 33.51], [4.15, 7.22, 33.51], [4.17, 9.85, 33.51], [2.87, 8.07, 31.35], [0.27, 7.22, 31.37], [5.46, 6.41, 31.35], [6.71, 8.07, 29.2], [4.12, 7.2, 29.2], [4.15, 9.79, 29.18], [2.7, 8.1, 26.86], [0.2, 7.3, 27.24], [5.34, 6.47, 26.94], [5.45, 1.22, 48.62], [2.89, 0.33, 48.61], [0.22, 9.93, 48.92], [1.57, 1.21, 46.63], [6.7, 0.38, 46.57], [6.77, 2.99, 46.51], [5.44, 1.22, 44.37], [2.86, 0.36, 44.38], [0.3, 9.85, 44.41], [1.57, 1.22, 42.23], [6.73, 0.36, 42.22], [6.75, 2.99, 42.22], [5.44, 1.22, 40.05], [2.86, 0.36, 40.05], [0.3, 9.85, 40.04], [1.57, 1.22, 37.87], [6.73, 0.36, 37.87], [6.75, 2.99, 37.87], [5.44, 1.22, 35.69], [2.86, 0.36, 35.69], [0.3, 9.85, 35.69], [1.57, 1.22, 33.51], [6.73, 0.36, 33.51], [6.75, 2.99, 33.51], [5.44, 1.21, 31.34], [2.86, 0.36, 31.34], [0.3, 9.85, 31.34], [1.59, 1.22, 29.17], [6.71, 0.37, 29.2], [6.79, 2.97, 29.2], [5.33, 1.23, 27.1], [2.86, 0.31, 27.07], [0.36, 9.88, 27.08], [0.28, 4.65, 48.62], [5.47, 3.76, 48.61], [2.8, 3.07, 48.92], [4.16, 4.64, 46.63], [1.53, 3.81, 46.57], [1.6, 6.42, 46.51], [0.27, 4.65, 44.37], [5.44, 3.79, 44.38], [2.88, 2.99, 44.41], [4.15, 4.65, 42.23], [1.57, 3.79, 42.22], [1.59, 6.42, 42.22], [0.28, 4.65, 40.05], [5.44, 3.79, 40.05], [2.88, 2.99, 40.04], [4.15, 4.65, 37.87], [1.57, 3.79, 37.87], [1.59, 6.42, 37.87], [0.28, 4.65, 35.69], [5.44, 3.79, 35.69], [2.88, 2.99, 35.69], [4.15, 4.65, 33.51], [1.57, 3.79, 33.51], [1.59, 6.42, 33.51], [0.28, 4.65, 31.34], [5.45, 3.78, 31.34], [2.89, 3.0, 31.34], [4.19, 4.64, 29.14], [1.57, 3.81, 29.17], [1.63, 6.44, 29.22], [0.16, 4.83, 27.15], [5.53, 3.79, 27.07], [2.95, 2.98, 27.02]], "relaxed_positions_A": [[2.14, 5.66, 7.09], [5.61, 9.77, 7.08], [3.87, 7.71, 8.26], [1.72, 2.68, 8.25], [6.03, 2.46, 8.25], [7.62, 4.85, 8.49], [0.12, 0.29, 8.49], [0.0, 7.72, 8.95], [1.81, 0.95, 9.0], [5.94, 4.18, 9.0], [2.05, 4.62, 8.51], [5.69, 0.52, 8.5], [3.74, 0.78, 8.61], [4.0, 4.36, 8.63], [2.17, 9.2, 9.65], [5.58, 6.23, 9.65], [2.16, 6.31, 9.64], [5.58, 9.12, 9.64], [1.72, 1.23, 10.82], [6.03, 3.91, 10.82], [1.78, 4.02, 10.77], [5.97, 1.12, 10.76], [7.74, 6.29, 11.34], [0.01, 9.15, 11.35], [1.89, 9.38, 11.57], [5.86, 6.06, 11.57], [2.04, 5.71, 11.52], [5.71, 9.73, 11.52], [3.88, 2.57, 11.91], [3.86, 9.98, 11.82], [3.89, 5.45, 11.82], [2.24, 7.7, 12.31], [5.51, 7.74, 12.31], [0.0, 2.57, 12.4], [6.25, 5.15, 13.29], [1.5, 0.0, 13.29], [1.46, 5.15, 13.29], [6.29, 0.0, 13.29], [0.0, 7.72, 14.17], [5.52, 2.58, 14.26], [2.23, 2.57, 14.26], [3.88, 4.8, 14.75], [3.87, 0.35, 14.75], [3.87, 7.72, 14.86], [5.66, 0.75, 14.98], [2.09, 4.4, 14.98], [5.94, 4.35, 15.04], [1.81, 0.79, 15.04], [0.01, 1.2, 15.24], [7.74, 3.95, 15.24], [6.06, 9.17, 15.75], [1.69, 6.26, 15.75], [6.06, 6.26, 15.77], [1.68, 9.17, 15.77], [5.56, 1.12, 16.92], [2.19, 4.03, 16.92], [5.56, 4.03, 16.95], [2.19, 1.12, 16.95], [3.87, 6.34, 17.45], [3.88, 9.09, 17.45], [5.69, 9.5, 17.66], [2.06, 5.94, 17.66], [5.96, 5.89, 17.71], [1.79, 9.54, 17.71], [0.0, 2.57, 17.84], [7.74, 9.94, 17.95], [0.0, 5.49, 17.95], [6.1, 7.72, 18.44], [1.65, 7.72, 18.44], [3.87, 2.57, 18.52], [2.37, 5.15, 19.41], [5.38, 0.0, 19.41], [5.33, 5.15, 19.41], [2.42, 0.0, 19.41], [3.9, 7.73, 20.33], [1.64, 2.59, 20.47], [6.12, 2.63, 20.37], [0.01, 4.88, 20.87], [0.03, 0.35, 20.85], [7.72, 7.73, 21.03], [1.82, 0.77, 21.1], [5.98, 4.46, 21.14], [2.07, 4.43, 21.18], [5.72, 0.83, 21.11], [3.87, 1.2, 21.32], [3.86, 4.0, 21.37], [2.18, 9.1, 21.96], [5.52, 6.28, 21.92], [2.13, 6.27, 22.01], [5.63, 9.25, 21.87], [1.74, 1.06, 23.08], [6.07, 4.09, 23.07], [1.64, 4.02, 23.06], [6.09, 1.2, 22.96], [7.68, 6.33, 23.73], [0.06, 9.29, 23.79], [2.12, 9.52, 23.82], [5.53, 5.91, 23.9], [1.7, 5.85, 23.93], [5.95, 9.58, 23.81], [3.91, 2.56, 23.74], [3.87, 10.05, 24.07], [3.79, 5.38, 24.13], [2.35, 7.68, 24.83], [5.4, 7.84, 24.15], [0.02, 2.48, 24.46], [1.18, 4.76, 25.5], [6.04, 0.5, 25.43], [2.88, 8.05, 48.61], [0.32, 7.16, 48.6], [5.4, 6.46, 48.91], [6.76, 8.03, 46.62], [4.13, 7.21, 46.56], [4.2, 9.81, 46.5], [2.87, 8.05, 44.36], [0.29, 7.18, 44.37], [5.48, 6.39, 44.41], [6.75, 8.04, 42.22], [4.17, 7.18, 42.22], [4.19, 9.81, 42.21], [2.88, 8.04, 40.04], [0.29, 7.18, 40.04], [5.48, 6.38, 40.04], [6.75, 8.04, 37.86], [4.17, 7.18, 37.86], [4.19, 9.81, 37.86], [2.88, 8.04, 35.68], [0.29, 7.18, 35.68], [5.48, 6.38, 35.68], [6.75, 8.04, 33.51], [4.17, 7.18, 33.5], [4.19, 9.81, 33.5], [2.88, 8.04, 31.33], [0.28, 7.18, 31.35], [5.47, 6.38, 31.34], [6.73, 8.01, 29.17], [4.15, 7.17, 29.16], [4.19, 9.76, 29.16], [2.74, 8.03, 26.81], [0.25, 7.26, 27.21], [5.4, 6.42, 26.9], [5.46, 1.19, 48.61], [2.91, 0.3, 48.6], [0.24, 9.89, 48.91], [1.59, 1.17, 46.62], [6.72, 0.35, 46.56], [6.78, 2.95, 46.5], [5.45, 1.19, 44.36], [2.87, 0.32, 44.37], [0.31, 9.82, 44.41], [1.58, 1.18, 42.22], [6.75, 0.32, 42.22], [6.77, 2.95, 42.21], [5.46, 1.18, 40.04], [2.87, 0.32, 40.04], [0.31, 9.81, 40.04], [1.58, 1.18, 37.86], [6.75, 0.32, 37.86], [6.77, 2.95, 37.86], [5.46, 1.18, 35.68], [2.87, 0.32, 35.68], [0.31, 9.81, 35.68], [1.58, 1.18, 33.51], [6.75, 0.32, 33.5], [6.77, 2.95, 33.5], [5.46, 1.17, 31.32], [2.88, 0.33, 31.32], [0.32, 9.81, 31.34], [1.61, 1.17, 29.14], [6.76, 0.32, 29.14], [6.79, 2.93, 29.19], [5.38, 1.17, 27.07], [2.9, 0.26, 27.01], [0.41, 9.82, 27.03], [0.3, 4.62, 48.61], [5.49, 3.73, 48.6], [2.82, 3.03, 48.91], [4.17, 4.6, 46.62], [1.55, 3.78, 46.56], [1.62, 6.38, 46.5], [0.29, 4.62, 44.36], [5.46, 3.75, 44.37], [2.89, 2.96, 44.41], [4.17, 4.61, 42.22], [1.58, 3.75, 42.22], [1.6, 6.38, 42.21], [0.29, 4.61, 40.04], [5.46, 3.75, 40.04], [2.89, 2.95, 40.04], [4.17, 4.61, 37.86], [1.58, 3.75, 37.86], [1.6, 6.38, 37.86], [0.29, 4.61, 35.68], [5.46, 3.75, 35.68], [2.89, 2.95, 35.68], [4.17, 4.61, 33.51], [1.58, 3.75, 33.5], [1.6, 6.38, 33.5], [0.29, 4.61, 31.33], [5.46, 3.75, 31.33], [2.9, 2.96, 31.33], [4.19, 4.62, 29.12], [1.58, 3.76, 29.15], [1.65, 6.4, 29.21], [0.2, 4.78, 27.13], [5.55, 3.74, 27.05], [3.01, 2.92, 27.06]], "largest_force_eV_per_A": 0.049}, "notes_on_the_results": {"warnings": ["BaNb₂O₆'s bare levels, and so the dipole, are those of its partly filled plane, and may be far from a real surface's. So may the line-up, where the crystals hardly bond.", "Alone, the slab of TaRuSb has states deep in its gap, as a face that isn't fully reconstructed does. Its bare levels, the dipole and the work may therefore be far from a real surface's, and so may the line-up where the crystals hardly bond.", "The joined cell has next to no gap in r²SCAN, so the offsets depend on how the states there are filled."]}, "run_times": ["structure search with the learned potential PET-MAD and D3 (207 atoms): 425 s on 16 vCPUs (AMD EPYC).", "r²SCAN+rVV10 potentials and edges of a bulk crystal in our DFT code, 2 runs (3 to 36 atoms): 5 to 14 s each on 16 vCPUs (AMD EPYC).", "HSE06 band edges of a bulk crystal in our DFT code (36 atoms): 18 s on 60 vCPUs (AMD EPYC).", "HSE06 band edges of a bulk crystal in our DFT code (3 atoms): 8 s on 16 vCPUs (AMD EPYC).", "r²SCAN+rVV10 relaxation of a slab in our DFT code, 3 runs (99 to 207 atoms): 249 to 797 s each on 16 vCPUs (Intel Xeon).", "r²SCAN+rVV10 single point of a slab in our DFT code, 3 runs (99 to 207 atoms): 79 to 395 s each on 16 vCPUs (Intel Xeon)."]}